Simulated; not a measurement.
{"property": "local vibrational modes of a defect", "host": "monoclinic HfO₂", "formula": "HfO2", "defect": "Al on a site of Hf", "symbol": "Al_Hf", "charge": "-1", "space_group_of_the_host": "P2_1/c", "series": ["Local modes of an atom on a site of Hf in monoclinic HfO₂", "Local modes of Al_Hf in monoclinic HfO₂, by charge", "Local modes of Al_Hf(-1) across hosts"], "method": "Every value is calculated by DFT, and not measured, in the plane-wave PAW program VASP 6.6.1, and is in the meta-GGA r²SCAN unless it's under another method's name. The cell has 96 sites, on the lattice of r²SCAN in our DFT code, with one mean-value k-point, a cutoff of 500 eV and the PAW files Al, Hf_sv_GW and O_GW_new. Its charge has a uniform background, and its forces no correction for that. Each run began with a rough one in PBEsol, from neutral atoms, whose mismatch in charge can set off a BRMIX warning there. The form and spin that it starts from were the lowest at this charge in HSE06, in a search of many sites, shapes and spins in our DFT code, on an earlier build, in which this charge is stable for some Fermi levels. That leaves out states whose carrier spreads into the host's bands. Such a search misses a lower form in about 4% of cases. r²SCAN relaxed that start, and moved the light atom (Al#1) by ±0.02 Å along three axes. The other force constants began as the perfect supercell's in r²SCAN, with guessed springs for new bonds. Those that a local mode needs were then calculated, by further moves along it, until at least 95% of it lay along calculated moves. That analysis is by our own code. To compare methods, the screened hybrid HSE06 and the GGAs PBEsol and RPBE were each set to relax the defect in that cell, and to move one light atom there along its stiffest axis. All keep that one lattice. Each method's own would change its values. There is no dispersion term, spin–orbit coupling, temperature or zero-point expansion of the lattice.", "lab_check": "For modes of heavier atoms, r²SCAN passed a check against 45 measured lines in semiconductors, with none in an oxide. It found no mode for one. Its harmonic values of the rest were 2.0% off on average and 9% at worst, and its changes between defects in one host were 8% off, with the right sign in 269 of the 270 that were over 3%. HSE06 was about 2% off, and PBEsol and RPBE 3 to 4% too low. Over both H and heavier atoms, 45 isotope shifts were 4.6% off. Most of the measured lines were read in abstracts, reviews and tables, and no mode in a gap of the host's bands was among them.", "known_error": "In 95 defects in oxides, nitrides and other crystals with wide gaps, a cell of about twice this size changed local modes by 0.5% on average and 2.6% at most, but for one that relaxed otherwise. A 2×2×2 k-mesh changed those of about 120 defects by 0.2% on average and 3% at most. Harder PAW files at 950 eV changed 115 defects' modes by 0.5% on average and 7% at most. Moving every atom changed three defects' by at most 0.2%. A mode near a band's edge can count as local in one cell and not in another, and one can be missed if it's weakly localised, above all in a gap, or if it lies mostly on a displaced neighbour. Under 1,000 cm⁻¹ HSE06's values, which come from its forces, are now and then rough. ", "definitions": "A local mode here lies outside the perfect crystal's phonon bands (over 1% above their top, or in a gap and 2.5% clear of them), and has at least 30% of its kinetic energy on the light atoms and their neighbours. The defect's other atoms may have modes of their own, which are given apart, and only where they were calculated and lie over 2% above the bands. The point group is that of the atoms within about 3 Å of the defect, to 0.05 Å. Modes that it makes degenerate are given as one, at their mean, since the cell's shape and its k-points can split them, and can lower the point group too. Wavenumbers are harmonic unless they're called anharmonic, and are for each element's commonest isotope. Whether a mode shows in infrared absorption or Raman scattering isn't calculated. A light atom's force constants and own wavenumbers are with every other atom held, along its three principal axes, and aren't lines of a spectrum. Its quartiles are those of the wavenumbers among which its kinetic energy along that axis is shared once all atoms move. Inside the host's bands these are rough, since they rest mostly on the perfect crystal's force constants, and are no sharp lines. A small v is a vacancy.", "structure_in_r²SCAN": {"shape": "One Al lies on a 7-fold site of Hf, with 6 O at 1.86 to 2.13 Å.", "point_group": "C1", "atoms_Å": {"Al#1": "0.000 0.000 0.000", "O#2": "-1.552 -1.009 -0.117", "O#3": "-0.614 0.692 -1.690", "O#4": "-0.916 1.475 0.885", "O#5": "1.600 1.112 -0.677", "O#6": "0.768 -1.206 1.516", "O#7": "1.159 -1.464 -1.019"}, "largest_force_left_eV/Å": 0.008}, "electrons_in_r²SCAN": {"net_spin_μB": 0, "least_gap_within_one_spin_at_the_k_point_eV": 4.7, "energies_of_other_net_spins_above_it_unrelaxed_eV": {"2 μB": 4.73}}, "top_of_the_host's_phonon_bands_in_r²SCAN": "820 cm⁻¹, from the force constants of a perfect cell of 144 sites. Those lack the long-range field of the longest longitudinal optical waves, which may lie higher, or in a gap. Without that field a gap among the optical bands can also close, and a mode in it then isn't listed.", "local_modes": "In r²SCAN none was found about Al#1, whose motion is shared among the host's own modes, or only weakly localised.", "light_atoms_in_r²SCAN": [{"atom": "Al#1", "neighbours_Å": {"O#2": 1.855, "O#3": 1.927, "O#4": 1.949, "O#5": 2.063, "O#6": 2.084, "O#7": 2.127}, "principal_axes": [{"axis": "-0.86 -0.45 -0.23", "force_constant_eV/Å²": 16.1, "own_wavenumber_cm⁻¹": 403, "quartiles_cm⁻¹": [340, 370, 410]}, {"axis": "0.06 -0.54 0.84", "force_constant_eV/Å²": 11.5, "own_wavenumber_cm⁻¹": 340, "quartiles_cm⁻¹": [240, 320, 380]}, {"axis": "-0.50 0.71 0.49", "force_constant_eV/Å²": 9.15, "own_wavenumber_cm⁻¹": 304, "quartiles_cm⁻¹": [200, 260, 360]}]}], "own_wavenumber_of_Al#1_along_its_stiffest_axis": {"by_method_cm⁻¹": {"r²SCAN": 403, "HSE06": 400, "PBEsol": 386, "RPBE": 391}, "methods'_range_as_%_of_their_mean": 4.2}, "bonds_by_method_Å": {"mean from Al#1 to O#2 and O#3": {"r²SCAN": 1.891, "HSE06": 1.89, "PBEsol": 1.9, "RPBE": 1.904}}, "host_crystal": {"primitive_cell_Å": ["5.1136 0.0000 -0.0068", "0.0000 5.1816 0.0000", "-0.8647 0.0000 5.2237"], "supercell_matrices": {"96 sites": [[0, 0, -2], [2, 0, 1], [-1, -2, 0]]}}, "run_times": ["r²SCAN relaxation, force constants and local modes, in VASP, in the small cell (96 atoms): 2,702 s on 16 vCPUs (AMD EPYC).", "HSE06 relaxation and displacements, in VASP, in the small cell (96 atoms): 3,107 s on 32 vCPUs (AMD EPYC).", "PBEsol relaxation and displacements, in VASP, in the small cell (96 atoms): 981 s on 16 vCPUs (AMD EPYC).", "RPBE relaxation and displacements, in VASP, in the small cell (96 atoms): 771 s on 16 vCPUs (AMD EPYC).", "r²SCAN single point at another spin, in VASP, in the small cell (96 atoms): 208 s on 32 vCPUs (AMD EPYC)."]}